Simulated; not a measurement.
{"formula": "TlCmTe2", "space_group": "R-3m", "property": "magnetic ordering temperature, exchange couplings and magnons", "method": {"name": "r²SCAN+rVV10 fit to collinear orders' energies, with a classical Monte Carlo", "program": "The DFT code and UppASD 6.0.2", "known_error": "Our tests had too few crystals with such spins to give its error."}, "notes": ["These values belong to the calculated collinear order, which may well not be the real one, and another order would have others.", "The couplings are from the energies of collinear orders, with the relaxed crystal held. 14 runs were made, in cells of up to 16 atoms. The k-meshes have 36 to 100 points.", "The Curie–Weiss temperature is much rougher than an ordering temperature, and can have the wrong sign where couplings compete.", "With the same couplings, quantum spins S would have mean-field and Curie–Weiss temperatures (S + 1)/S times as large as these classical ones.", "The remaining notes are on the crystal's structure and ground state.", "Nearly all the compounds of Cm from which the hull is built are copies of like elements' compounds, so a missing competing phase is likelier than usual.", "Without spin–orbit coupling, a narrow gap in r²SCAN+rVV10 of a compound of Sb, Te, Hg or Tl can be too wide as well as too narrow.", "With spin–orbit coupling a gap in r²SCAN+rVV10 is usually too narrow, so it needn't be nearer the real one than the gap without.", "r²SCAN+rVV10 can choose the wrong magnetic order, or give one to a crystal that really has none."], "caution": "Some of these results are doubtful; see the notes after them.", "structure": {"cell": {"a": 4.483, "c": 24.256}, "sites": [["Tl", "3a", 0, 0, 0], ["Cm", "3b", 0, 0, 0.5], ["Te", "6c", 0, 0, 0.2397]], "relaxed_in": "r²SCAN+rVV10", "starting_structure": "a guess, made by putting other elements into another crystal's structure, with its cell estimated from like compounds, by learned potentials and a fit to DFT's volumes"}, "values": {"neel_temperature_K": null}, "ground_state": {"method": "r²SCAN+rVV10", "program": "dft", "energy_above_hull_meV_per_atom": 0, "magnetic_order": "antiferromagnetic"}, "notes_on_the_results": {"notes": ["Because of the f moments of Cm, none of the figures below is given as a value.", "They are fitted to E = −Σ J e·e over pairs of unit vectors, so a positive J favours parallel spins. There are 4 couplings, out to 9.0 Å, which take in those of longer bonds. Of the couplings, 2 are too small to tell from none, and taken as none. The fit misses the energies by 0.33 meV per spin, where those energies span 6.8 meV per spin. So large a misfit could hide weak couplings that matter, so the results are rough. The spins are Cm 7.0 μB, by the orders' net moments. Spin–orbit coupling is left out, and the functional describes the f moments of Cm badly, so what follows may be far from the truth.", "The chief couplings in meV, each with the first atom's number of such neighbours and how their spins lie: Cm–Cm −1.41 (6 at 4.48 Å, 67% opposed), −0.20 (6 at 8.49 Å, 33% opposed).", "All of one atom's couplings add up to: Cm +2.42 meV. In such a sum each counts as positive where it favours this order. In the model, parallel spins lie 6.0 meV per spin above this order, with the structure held.", "Cooled in UppASD, the model ends in a spiral or canted state, 0.92 meV per spin below this order. That gain is 43.3% of the cooled state's energy. In that state the Cm–Cm pairs at 4.48 Å that are parallel in this order have a mean cosine of −0.50, and the Cm–Cm pairs at 4.48 Å that are opposed in this order have a mean cosine of −0.50.", "In a classical Monte Carlo (UppASD) the cooled state orders at 6.2 K, against 16 K in mean field. That state isn't the collinear order that was calculated. In one direction the order has next to no stiffness, so the Monte Carlo's figure depends much on the shape of the sample that was simulated, and isn't given as a value. The Curie–Weiss temperature is −37 K for these classical spins."]}, "run_times": {"this_property": ["r²SCAN+rVV10 single point, 6 runs (8 atoms, spin-polarised): from 46 s (72 k-points) to 76 s (80 k-points) on 4 vCPUs (Intel Xeon), summing to 6.3 min.", "r²SCAN+rVV10 single point, 8 runs (16 atoms, spin-polarised): from 40 s (36 k-points) to 94 s (48 k-points) on 16 vCPUs (Intel Xeon), summing to 9.1 min.", "UppASD, classical Heisenberg Monte Carlo temperature scan with the model's ground state (2 spins and 12 couplings per cell, supercells of some thousands of spins): 28 s on 16 vCPUs (Intel Xeon).", "Together these used 3.0 vCPU-hours."]}}